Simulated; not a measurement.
{"reaction": "Si(CH3)3(N(CH3)2) + SiH2 → CH3N(CH3)Si(CH3)2SiH2CH3", "what": "Insertion in the gas: SiH2 inserts into the Si–CH3 bond.", "about": "One reaction of two uncharged molecules in the gas. The first is a precursor for atomic layer or chemical vapour deposition, a fragment of one or the product of its earlier exchanges, and the other a co-reactant, etchant, by-product or radical that it may meet. Such reactions run where doses overlap, and are only analogues of those on a surface. The reaction was listed by rule, so the same pair may react faster in another way, and its molecules may never have been made. Each is taken as a monomer, though some, such as BH3 and many of Al's, dimerise. Formulas show which atoms are joined, and no multiple bonds.", "method": {"program": "PySCF 2.15.1, in Gaussian basis sets with density fitting. Elements beyond Kr have scalar-relativistic core potentials, and lighter ones no relativity.", "search": "The learned potential OrbMol-v2 searched each molecule's shapes, conformers and spins. It sought the path from random guesses with the bonds half made, and by drawing the free molecules together, and followed each saddle down on both sides. Isomers of one complex are taken to interconvert freely.", "structures": "The lowest few forms of each molecule and the lowest path's saddles were relaxed in ωB97X-D3(BJ), in def2-TZVP with def2-SVP on C and H. So were that path's intermediates, and the reactants' complex and the deepest one where the potential binds them by over 34 kJ/mol, in one whole spin. That functional also gave the harmonic vibrations (by finite differences), the dipoles, the Mayer bond orders and the Hirshfeld charges, whose free atoms are spherical, spin-restricted Hartree–Fock ones.", "energies": "Single points on those structures in def2-TZVPD, with no counterpoise correction. ωB97M-V is the main method, and each molecule has the spin that is lowest in it. Open shells are unrestricted, and so is a singlet saddle, pair's complex or molecule with a partly filled d shell, where ωB97X-D3(BJ) finds that lower. Those states were tested for stability only in that functional, from which the others start. The d⁰ molecules of Cr, Ru and Os were tested too, unless a doubt says otherwise, but are taken as open shells only where all four functionals prefer that by 8 kJ/mol or more, since exact exchange favours it. Other singlet molecules are restricted and untested. r²SCAN has no exact exchange, and usually puts barriers too low. Spin–orbit coupling is left out, but for the levels of free O, OH and halogen atoms, which are from separate first-order PBE0 runs in our DFT code.", "CCSD(T)": "On restricted Hartree–Fock orbitals with a frozen core, in def2-TZVPP, plus MP2's change on going to def2-QZVPP. It isn't extrapolated to a complete basis. Transition metals' outer s and p shells, and the d shells of Ga to Br and In to I, are correlated in these valence bases with no counterpoise correction, which overbinds their saddles and complexes (by up to 26 kJ/mol, or 39%, in a few tests in MP2).", "thermal_terms": "Ideal gases at 1 bar, of rigid rotors with unscaled harmonic vibrations, each in one conformer. The entropy of modes under about 100 cm⁻¹ is damped by Grimme's formula. All the methods share these terms.", "rates": "Transition-state theory from the free reactants over each saddle, with Eckart's tunnelling. That is in series with their meeting, as hard spheres 5 Å across, and with the products' parting, by detailed balance with such a meeting (or for a single product, with its falling apart at kT/h). They're forward rates, in the limit of high pressure, with any complex in a steady state. An error of 10 kJ/mol changes one eightfold at 300 °C. The shared entropies' error can be tenfold too, and isn't in the spread."}, "known_errors": ["Against measurements on small molecules, ωB97M-V missed three of our five marks. Its reaction enthalpies are off by 7 kJ/mol on average (8%) in 27 cases with no transition metal, which passed, and by 20 (24%) in 14 with one, which missed. Its 16 rates of abstraction are off threefold on average, which passed. Its 12 other rates are off twentyfold, and their changes between like cases by 106%, which missed. The worst are its only two of transition metals: Ti(NMe2)4 with NH3 is ten million times too slow, for no known reason, and Fe(CO)4 with H2, which changes spin, 20,000 times too fast. Its 20 activation energies are off by 7 kJ/mol (42%), which missed. In that order CCSD(T), which lacks that Ti case, is off by 6%, 16%, elevenfold, eightfold and 21%. Four more cases have no calculated rate. Nearly all the rates are of silanes and germanes, and none is of Mo, W, Ru, Rh or Ir, nor of an exchange between centres, a silylation, an addition to an oxo or a transfer of O.", "In 47 random cases with a rate, most of them small, a separate search from other random starts gave one over ten times higher in 1 (2%), by 300,000 times, and over ten times lower in 2.", "DFT refines only the potential's lowest saddle for a stage, unless that fails. "], "molecules": {"Si(CH3)3(N(CH3)2)": {"spin": "singlet", "reacting_bonds": ["Si–C 1.87 Å, order 1.13"], "charges_e": ["Si +0.41"], "dipole_D": 0.31, "symmetry_number": 1}, "SiH2": {"spin": "singlet", "dipole_D": 0.27, "symmetry_number": 2}, "CH3N(CH3)Si(CH3)2SiH2CH3": {"spin": "singlet", "reacting_bonds": ["Si–Si 2.33 Å, order 0.93", "Si–C 1.88 Å, order 1.11"], "charges_e": ["Si +0.31", "Si +0.20"], "dipole_D": 1.18, "symmetry_number": 1}}, "the_parted_bond_in_the_product": "Si–C 3.47 Å, order 0.00", "reaction_enthalpy_at_298_K_kJ_mol": {"ωB97M-V": -203.7, "PW6B95-D3(BJ)": -220.1, "PBE0-D3(BJ)": -234.4, "r²SCAN-D4": -235.4, "CCSD(T)": -209.1, "range": "31.7 kJ/mol, 14% of their mean size", "signs": "agree"}, "of_which_zero_point_kJ_mol": 15.7, "reaction_entropy_at_298_K_J_mol_K": -151.8, "ωB97M-V_reaction_free_energy_at_1_bar_kJ_mol": {"100 °C": -146.4, "200 °C": -130.4, "300 °C": -114.4, "400 °C": -98.4}, "paths": [{"whole_spin": "singlet", "tries": 176, "path": "The lowest found. A lower one may exist.", "stages": [{"saddle_between": "the reactants' complex and the product, by descents on the potential, whose saddle is like this one", "imaginary_mode_cm-1": "306i", "enthalpy_over_the_free_reactants_at_298_K_kJ_mol": {"ωB97M-V": 25.4, "PW6B95-D3(BJ)": 6.9, "PBE0-D3(BJ)": -0.7, "r²SCAN-D4": -4.0, "CCSD(T)": 30.1, "range": "34.1 kJ/mol, 254% of their mean size", "signs": "differ"}, "of_which_zero_point_kJ_mol": 14.7, "entropy_at_298_K_J_mol_K": -188.3, "parting": ["Si–C 2.14 Å, order 0.60"], "forming": ["Si–Si 2.47 Å, order 0.63", "Si–C 2.20 Å, order 0.58"], "charge_on_the_first_reactants_atoms_e": 0.11, "structure_Å": "C 0.00 0.00 0.00; H 0.69 0.20 -0.83; H -0.41 -1.02 -0.14; H 0.60 -0.01 0.94; N -1.07 0.98 0.04; C -1.97 0.72 1.14; H -1.46 0.74 2.12; H -2.78 1.47 1.17; H -2.44 -0.28 1.04; Si -0.82 2.61 -0.56; C -2.54 3.33 -0.61; H -2.61 3.99 -1.49; H -3.31 2.54 -0.70; H -2.76 3.94 0.28; C 0.35 3.10 1.16; H 0.94 3.86 1.70; H -0.45 2.81 1.85; H 1.05 2.26 1.00; C 0.12 2.35 -2.15; H -0.06 1.35 -2.58; H -0.20 3.11 -2.88; H 1.21 2.49 -2.01; Si 0.20 4.82 -0.19; H 1.70 5.00 -0.16; H -0.23 5.71 0.95"}], "lowest_complexes_found": [{"what": "the reactants' complex", "enthalpy_over_the_free_reactants_at_298_K_kJ_mol": {"ωB97M-V": -130.7, "PW6B95-D3(BJ)": -136.3, "PBE0-D3(BJ)": -141.3, "r²SCAN-D4": -142.3, "range": "11.6 kJ/mol, 8% of their mean size", "signs": "agree"}, "entropy_at_298_K_J_mol_K": -179.8, "parting": ["Si–C 1.86 Å, order 1.19"], "forming": ["Si–Si 3.08 Å, order 0.06", "Si–C 3.40 Å, order 0.00"], "other_bonds_between_the_two": ["N–Si 2.01 Å, order 0.61"], "charge_on_the_first_reactants_atoms_e": 0.32}]}], "rates": {"°C": [100, 200, 300, 400], "log10_rate_constant_cm3_per_molecule_and_s": {"ωB97M-V": [-19.7, -18.8, -18.1, -17.6], "PW6B95-D3(BJ)": [-17.2, -16.7, -16.4, -16.2], "PBE0-D3(BJ)": [-16.1, -15.9, -15.7, -15.6], "r²SCAN-D4": [-15.6, -15.5, -15.4, -15.3], "CCSD(T)": [-20.4, -19.3, -18.5, -18.0], "range": [4.8, 3.8, 3.1, 2.7]}, "ωB97M-V_log10_chance_per_collision": [-10.4, -9.5, -8.9, -8.4], "ωB97M-V_limited_at_300_°C_by": "a saddle", "ωB97M-V_tunnelling_factor_at_the_highest_saddle": [1.1, 1.0, 1.0, 1.0]}, "doubts": ["A single product has to lose its energy in collisions, so at a reactor's low pressure the rate can be far lower, or the product may fall apart in another way."], "run_times": ["search over shapes, conformers and spins, with the learned potential OrbMol-v2, 2 runs (3 to 22 atoms): 13 to 74 s each on 4 vCPUs (AMD EPYC, Intel Xeon).", "ωB97X-D3(BJ) relaxations and vibrations, and single points in four functionals, in PySCF, 2 runs (22 to 25 atoms): 660 to 1,893 s each on 8 vCPUs (AMD EPYC).", "ωB97X-D3(BJ) relaxations and vibrations, and single points in four functionals, in PySCF (3 atoms): 13 s on 4 vCPUs (AMD EPYC).", "search over shapes, conformers and spins, with the learned potential OrbMol-v2 (25 atoms): 76 s on 16 vCPUs (AMD EPYC).", "search for a reaction's path, with the learned potential OrbMol-v2, 2 runs (25 atoms): 944 to 1,121 s each on 16 vCPUs (AMD EPYC).", "ωB97X-D3(BJ) saddle search and vibrations, and single points in four functionals, in PySCF (25 atoms): 1,885 s on 8 vCPUs (Intel Xeon).", "ωB97X-D3(BJ) relaxation of a complex, its vibrations, and single points in four functionals, in PySCF (25 atoms): 1,888 s on 8 vCPUs (Intel Xeon).", "CCSD(T) in a triple-zeta basis, and MP2 in that and a quadruple-zeta one, in PySCF, 3 runs (22 to 25 atoms): 2,165 to 7,540 s each on 32 vCPUs (AMD EPYC).", "CCSD(T) in a triple-zeta basis, and MP2 in that and a quadruple-zeta one, in PySCF (3 atoms): 7 s on 4 vCPUs (AMD EPYC)."]}